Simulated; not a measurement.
{"property": "nucleation of a metal on a surface: a small cluster, flat against heaped", "metal": "Mo", "atoms": 3, "substrate": "monolayer 1T-SnS₂", "series": ["Mo clusters on monolayer 1T-SnS₂, by the number of atoms", "Clusters of 3 atoms on monolayer 1T-SnS₂, by the metal", "Clusters of 3 Mo atoms, by the substrate"], "slab": "It's one free-standing layer. Its cell has 48 atoms.", "method": "Plane-wave PAW DFT, with a dipole correction, a 2×2 k-mesh and 0.03 eV of Gaussian smearing, from which the energies are extrapolated to none. r²SCAN+rVV10 (cutoff 450 eV) chose the structures. PBEsol (420 eV) and rev-vdW-DF2 (420 eV) relaxed those again wherever they give a value, with no wider search. Each of these has its own lattice constant. In the DFT code each final energy had a search for lower electronic states with collinear spins, which doesn't try every magnetic order. There is no spin–orbit, zero-point or thermal term, and no vibrations were calculated. The free atom is in each method's lowest state, which needn't be the real atom's.", "search": "The learned potentials PET-MAD-S v1.6.0 and PET-OMat-S v1.0.0 (with D3) and a third one relaxed 434 random, grown and altered starts, some of them as deep as the lone adatom, and any that split or came within 4.3 Å of its periodic image was dropped. r²SCAN+rVV10 at 450 eV on a 1×1 k-mesh shifted off Γ began to relax 27 of their low structures, and went on with 16, of which 7 had the full settings. A potential also chose some of the relaxations' steps, but every structure here ends on DFT's own forces (at most 0.06 eV/Å, or 0.08 in the other relaxed methods). The lone adatom was relaxed from a structure that another search had found.", "definitions": "A cluster is heaped if an atom sits on top of others, or stands over 1.2 Å above one and clearly further from the slab, so an upright one counts. Any other is called flat, and can be tilted, puckered or even three-dimensional. Either may be a saddle. One under which a bond of the slab has parted counts apart, as reacted. Reactions, alloying and defects weren't searched for. But for their difference, the energies are of the lower of flat and heaped, and a positive binding is a gain.", "known_errors": "This method missed our own marks against measurements. In r²SCAN+rVV10, dimers' binding on metals had a median error of 47% (0.09 eV; always guessing the measured median gives 34%), too strong in 6 of 14, with the right sign in 10 of 11 changes over 0.1 eV. Lone atoms' binding, nearly all on metals, had a median error of 26% (0.53 eV; always guessing the measured median gives 15%), too strong in 21 of 26, with the right sign in 48 of 62 changes over 0.1 eV. Whether the flat cluster of six is the lower gave the observed wetting in 50 of 59 pairs, and wrongly said 'wets' in 9 and 'does not wet' in 0, while guessing that metals alone are wetted gets 50. No nitride, silica or passivated face was among these. A search of twice the effort from another seed, on 25 random pairs of this sort, ended over 0.1 eV lower for 8 of 129 structures and as much higher for 1 (by at most 1.2 eV, or 11% of that one's binding against free atoms). It found 6 forms that the first hadn't, and missed 3. With a denser mesh (and a metal one layer thicker) or a wider sheet, the binding per atom of 12 clusters of four against free atoms moved by at most 0.09 eV (2%). Heaped less flat moved by at most 0.11 eV (10% of its mean size), but for one case whose new search missed the lowest heap, by 2.0 eV.", "doubts": ["Some of these results are doubtful; see the notes after them."], "note": "Its flat form's atoms differ in height by 1.7 Å, so that form isn't a level layer.", "structures_in_r²SCAN+rVV10": {"surface_cell_ang": [[14.62, 0.0], [7.31, 12.66]], "flat": {"shape": "planar", "raised_atoms": 0, "distances_between_neighbours_ang": [2.09, 2.55, 2.59], "each_atom's_nearest_in_the_slab_ang": ["S 2.43, S 2.60", "S 2.31, S 2.36, S 2.42", "S 2.39"], "heights_over_the_clean_slab's_highest_atom_but_H_ang": [1.81, 0.54, 2.25], "largest_move_of_a_slab_atom_but_H_ang": 0.68, "bader_charge_e": 1.77, "atoms'_Hirshfeld_moments_muB": [-0.3, 0.9, -0.5], "moment_of_the_cell_muB": 0.5, "work_function_eV": 4.47, "binding_within_the_cluster_lifted_off_and_frozen_eV": 3.94, "binding_of_that_frozen_cluster_to_the_slab_eV": 6.48, "distance_to_its_periodic_image_ang": 12.5, "atoms_from_its_middle_ang": ["Mo 1.27 0.19 0.28", "Mo -0.90 0.82 -0.99", "Mo -0.38 -1.01 0.72"], "nearest_slab_atoms_ang": ["S -1.22 -1.42 -1.48", "S 1.00 2.18 -1.38", "S -2.95 2.07 -1.29", "S 2.46 -1.00 -1.47", "Sn -1.07 0.97 -3.68"]}, "heaped": {"shape": "planar", "raised_atoms": 1, "distances_between_neighbours_ang": [2.1, 2.38, 2.55], "each_atom's_nearest_in_the_slab_ang": ["S 2.31, S 2.33, S 2.59", "S 3.53", "S 2.48, S 2.50"], "heights_over_the_clean_slab's_highest_atom_but_H_ang": [1.38, 3.06, 1.81], "largest_move_of_a_slab_atom_but_H_ang": 0.51, "bader_charge_e": 1.46, "atoms'_Hirshfeld_moments_muB": [0.0, 0.9, -0.8], "moment_of_the_cell_muB": 0.0, "highest_filled_and_lowest_empty_level_on_the_mesh_from_the_vacuum_eV": [-4.77, -4.51], "binding_within_the_cluster_lifted_off_and_frozen_eV": 4.01, "binding_of_that_frozen_cluster_to_the_slab_eV": 4.7, "distance_to_its_periodic_image_ang": 12.1, "atoms_from_its_middle_ang": ["Mo -1.04 -0.80 -0.70", "Mo 0.61 -0.44 0.98", "Mo 0.43 1.24 -0.27"], "nearest_slab_atoms_ang": ["S 0.36 -1.67 -2.32", "S -1.28 1.07 -2.08", "S 2.14 1.39 -2.07", "S -3.08 -1.67 -2.05"]}, "reacted": {"shape": "planar", "distances_between_neighbours_ang": [2.71, 2.73, 2.73], "each_atom's_nearest_in_the_slab_ang": ["S 2.28, S 2.30, S 2.35, S 2.50", "S 2.26, S 2.27, S 2.28, S 2.29", "S 2.29, S 2.33, S 2.36, S 2.49"], "heights_over_the_clean_slab's_highest_atom_but_H_ang": [0.1, 1.22, 0.09], "slab_bonds_parted": {"S–Sn": 13}, "largest_move_of_a_slab_atom_but_H_ang": 3.3, "bader_charge_e": 3.62, "atoms'_Hirshfeld_moments_muB": [0.0, 0.0, 0.0], "moment_of_the_cell_muB": 0.0, "highest_filled_and_lowest_empty_level_on_the_mesh_from_the_vacuum_eV": [-5.79, -4.99], "distance_to_its_periodic_image_ang": 12.2, "atoms_from_its_middle_ang": ["Mo 0.98 -1.16 -0.37", "Mo 0.55 1.26 0.75", "Mo -1.53 -0.10 -0.38"], "nearest_slab_atoms_ang": ["S -1.54 1.19 1.60", "S 0.32 0.81 -1.46", "S 1.79 3.14 0.42", "S 1.80 -0.44 1.62", "S -0.96 -2.23 0.23", "S -3.92 -0.65 0.08", "S 1.94 -3.47 -0.28", "Sn 1.85 -1.32 -3.02", "Sn -1.70 -1.11 -3.04", "Sn -3.52 1.61 -1.62"]}}, "lone_adatom": {"binding_against_the_free_atom_eV": {"r²SCAN+rVV10": 4.35, "PBEsol": 5.82, "rev-vdW-DF2": 5.65}, "in_r²SCAN+rVV10": {"each_atom's_nearest_in_the_slab_ang": ["S 2.26, S 2.26, S 2.26"], "heights_over_the_clean_slab's_highest_atom_but_H_ang": [-0.12], "largest_move_of_a_slab_atom_but_H_ang": 0.97, "bader_charge_e": 1.08, "atoms'_Hirshfeld_moments_muB": [0.0], "moment_of_the_cell_muB": 0.0, "highest_filled_and_lowest_empty_level_on_the_mesh_from_the_vacuum_eV": [-6.72, -5.35]}}, "free_atom's_unpaired_electrons": {"r²SCAN+rVV10": 6.0, "PBEsol": 6.0, "rev-vdW-DF2": 6.0, "HSE06+D3(BJ)": 6.0}, "bulk_metal_cohesive_energy_eV": {"r²SCAN+rVV10": 5.99, "PBEsol": 7.12, "rev-vdW-DF2": 6.76}, "clean_slab_in_r²SCAN+rVV10": {"band_edges_from_the_vacuum_on_a_3x3_mesh_through_Gamma_eV": [-7.12, -5.16]}, "other_runs": "Those of the lone adatom, the clean slab and the other references are in this pair's record of two atoms, and each smaller cluster's in its own.", "notes_on_the_results": {"doubts": ["With 2 Mo, a flat structure that was about 2.2 eV lower on the rough settings didn't keep that form as it was relaxed further. So the flat one that is left lies high, and the energies that would rest on it are left out.", "With 3 Mo, a flat structure that was about 2.7 eV lower on the rough settings didn't keep that form as it was relaxed further. So the flat one that is left lies high, and the energies that would rest on it are left out.", "With 3 Mo, a heaped structure that was about 2.2 eV lower on the rough settings didn't keep that form as it was relaxed further. So the heaped one that is left lies high, and the energies that would rest on it are left out.", "With 2 and 3 Mo a reacted structure lies lower in r²SCAN+rVV10, so the intact ones that the energies use are only metastable."]}, "run_times": ["relaxations with a learned potential, and not DFT, 4 runs (51 atoms): 1 to 19 s each on one shared H100.", "search for a cluster's structures on the learned potential PET-MAD-S v1.6.0 (51 atoms): 186 s on 8 vCPUs (Intel Xeon).", "search for a cluster's structures on the learned potential PET-OMat-S v1.0.0 (51 atoms): 230 s on 8 vCPUs (Intel Xeon).", "r²SCAN+rVV10 points of a first look at a cluster (first steps chosen on PET-MAD-S v1.6.0, corrected to them), in the DFT code, 6 runs (51 atoms): 393 to 956 s each on 8 vCPUs (AMD EPYC, Intel Xeon).", "r²SCAN+rVV10 points of a first look at a cluster (first steps chosen on PET-OMat-S v1.0.0, corrected to them), in the DFT code, 6 runs (51 atoms): 177 to 499 s each on 8 vCPUs (AMD EPYC, Intel Xeon).", "r²SCAN+rVV10 points of a first look at a cluster, in the DFT code, 7 runs (51 atoms): 191 to 1,201 s each on 8 vCPUs (AMD EPYC, Intel Xeon).", "r²SCAN+rVV10 points that relax a cluster (first steps chosen on PET-OMat-S v1.0.0, corrected to them), in the DFT code, 3 runs (51 atoms): 292 to 624 s each on 8 vCPUs (AMD EPYC).", "r²SCAN+rVV10 points that relax a cluster (first steps chosen on PET-MAD-S v1.6.0, corrected to them), in the DFT code (51 atoms): 801 s on 8 vCPUs (AMD EPYC).", "r²SCAN+rVV10 points that relax a cluster, in the DFT code, 5 runs (51 atoms): 424 to 963 s each on 8 vCPUs (AMD EPYC 9755, Intel Xeon).", "r²SCAN+rVV10 points that relax a cluster, with the search for lower states (first steps chosen on PET-OMat-S v1.0.0, corrected to them), in the DFT code, 2 runs (51 atoms): 1,143 to 1,281 s each on 16 vCPUs (AMD EPYC, Intel Xeon).", "r²SCAN+rVV10 points that relax a cluster, with the search for lower states, in the DFT code, 5 runs (51 atoms): 387 to 1,569 s each on 16 vCPUs (AMD EPYC, AMD EPYC 9R45, Intel Xeon).", "search for a cluster's structures at the lone adatom's depth, on the learned potential PET-MAD-S v1.6.0, 2 runs (51 atoms): 72 to 76 s each on 16 vCPUs (AMD EPYC).", "search for a cluster's structures at the lone adatom's depth, on the learned potential PET-OMat-S v1.0.0, 2 runs (51 atoms): 53 to 69 s each on 16 vCPUs (AMD EPYC, Intel Xeon).", "r²SCAN+rVV10 points of a first look at a cluster (first steps chosen on PET-MAD-S v1.6.0, corrected to them), in the DFT code, 5 runs (51 atoms): 21 to 35 s each on one H100.", "r²SCAN+rVV10 points of a first look at a cluster (first steps chosen on PET-OMat-S v1.0.0, corrected to them), in the DFT code, 2 runs (51 atoms): 22 to 36 s each on one H100.", "r²SCAN+rVV10 points that relax a cluster (first steps chosen on PET-MAD-S v1.6.0, corrected to them), in the DFT code, 5 runs (51 atoms): 17 to 65 s each on one H100.", "r²SCAN+rVV10 points that relax a cluster (first steps chosen on PET-OMat-S v1.0.0, corrected to them), in the DFT code (51 atoms): 17 s on one H100.", "r²SCAN+rVV10 points that relax a cluster, with the search for lower states (first steps chosen on PET-MAD-S v1.6.0, corrected to them), in the DFT code (51 atoms): 29 s on one H100.", "PBEsol points that relax a cluster, with the search for lower states (first steps chosen on PET-OMat-S v1.0.0, corrected to them), in the DFT code (51 atoms): 525 s on 16 vCPUs (AMD EPYC 9755).", "rev-vdW-DF2 points that relax a cluster, with the search for lower states (first steps chosen on PET-OMat-S v1.0.0, corrected to them), in the DFT code (51 atoms): 542 s on 16 vCPUs (Intel Xeon).", "r²SCAN+rVV10 single points of a cluster lifted off its slab, with the search for lower states, in the DFT code, 2 runs (3 atoms): 239 to 350 s each on 8 vCPUs (Intel Xeon).", "PBEsol points that relax a cluster, with the search for lower states, in the DFT code (51 atoms): 290 s on 16 vCPUs (AMD EPYC).", "rev-vdW-DF2 points that relax a cluster, with the search for lower states, in the DFT code (51 atoms): 319 s on 16 vCPUs (AMD EPYC)."]}